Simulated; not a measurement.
{"series": "Diffusion of C along the Σ9 (114)[1-10] symmetric tilt boundary of metals", "what_changes": "the host", "about": "These values are gathered from the members' own records, and the series may have further members that aren't given here. A pair of members is compared in the methods that have both. The methods disagree on it if two put it in opposite orders, each by more than any stated margin, and it's otherwise too close to tell if one is within that margin. Signs are counted likewise. A percentage is null where the mean size is within the margin. Agreement between methods doesn't show that they're right.", "quantities": [{"quantity": "activation energy in the easiest direction, in eV", "methods_and_checks": ["r²SCAN forms and saddles in the DFT code, from a learned potential's search, with the other methods as single points on those structures, scaled to their own lattices. They're at 0 K, with one defect in a small periodic cell. Each activation energy counts from the lowest state in its own cell, so a boundary that binds the mover can have a higher one than the crystal and still carry more. H, B, C, N and O were made to travel only as interstitials. This sort missed its lab check, of activation energies in metals. Differences between guests in one metal were off by 0.41 eV, or 148% of their measured size. Differences between metals' self-diffusion were off by 0.50 eV, or 54% of their measured size. Most guests' measurements are of the triple product, which includes segregation, and were compared with the route's top over the guest in the perfect crystal. The median of three of our higher-energy boundaries stood for a polycrystal. Each was taken in its easiest direction, though a real polycrystal needs the harder ones too."], "members": [{"member": "Cu (fcc)", "r²SCAN": 0.77, "PBEsol": 0.82, "RPBE": 0.65}, {"member": "Nb (bcc)", "r²SCAN": 1.31, "PBEsol": 1.3, "RPBE": 1.24}, {"member": "Mo (bcc)", "r²SCAN": 1.65, "PBEsol": 1.77, "RPBE": 1.59}, {"member": "Rh (fcc)", "r²SCAN": 0.78, "PBEsol": 0.91, "RPBE": 0.77}, {"member": "W (bcc)", "r²SCAN": 1.7, "PBEsol": 1.82, "RPBE": 1.63}, {"member": "Ir (fcc)", "r²SCAN": 0.77, "PBEsol": 0.63, "RPBE": 0.64}, {"member": "Au (fcc)", "r²SCAN": 0.22, "PBEsol": 0.26, "RPBE": 0.22}], "agreement": {"margin": 0.05, "all methods": {"on_each_member's_sign": {"agree": 7, "disagree": 0}, "on_each_pair's_order": {"agree": 17, "disagree": 0, "too_close_to_tell": 4}}, "PBEsol against r²SCAN": {"on_each_member's_sign": {"agree": 7, "disagree": 0}, "on_each_pair's_order": {"agree": 17, "disagree": 0, "too_close_to_tell": 4}, "mean_difference": 0.0443, "mean_absolute_difference_as_percent_of_the_mean_size": 8.5, "mean_absolute_difference_in_changes_between_members_as_percent_of_their_mean_size": 17.1}, "RPBE against r²SCAN": {"on_each_member's_sign": {"agree": 7, "disagree": 0}, "on_each_pair's_order": {"agree": 17, "disagree": 0, "too_close_to_tell": 4}, "mean_difference": -0.0657, "mean_absolute_difference_as_percent_of_the_mean_size": 6.4, "mean_absolute_difference_in_changes_between_members_as_percent_of_their_mean_size": 9.2}}}, {"quantity": "segregation energy of the lowest state, in eV (negative where it's bound)", "methods_and_checks": ["r²SCAN forms and saddles in the DFT code, from a learned potential's search, with the other methods as single points on those structures, scaled to their own lattices. They're at 0 K, with one defect in a small periodic cell. Each activation energy counts from the lowest state in its own cell, so a boundary that binds the mover can have a higher one than the crystal and still carry more. H, B, C, N and O were made to travel only as interstitials. This sort missed its lab check, of activation energies in metals. Differences between guests in one metal were off by 0.41 eV, or 148% of their measured size. Differences between metals' self-diffusion were off by 0.50 eV, or 54% of their measured size. Most guests' measurements are of the triple product, which includes segregation, and were compared with the route's top over the guest in the perfect crystal. The median of three of our higher-energy boundaries stood for a polycrystal. Each was taken in its easiest direction, though a real polycrystal needs the harder ones too."], "members": [{"member": "Cu (fcc)", "r²SCAN": -0.54, "PBEsol": -0.57, "RPBE": -0.37}, {"member": "Nb (bcc)", "r²SCAN": -0.13, "PBEsol": -0.24, "RPBE": -0.2}, {"member": "Mo (bcc)", "r²SCAN": -2.73, "PBEsol": -2.77, "RPBE": -2.5}, {"member": "Rh (fcc)", "r²SCAN": -0.55, "PBEsol": -0.55, "RPBE": -0.45}, {"member": "W (bcc)", "r²SCAN": -3.2, "PBEsol": -3.18, "RPBE": -2.89}, {"member": "Ir (fcc)", "r²SCAN": -1.83, "PBEsol": -1.74, "RPBE": -1.56}, {"member": "Au (fcc)", "r²SCAN": -0.53, "PBEsol": -0.7, "RPBE": -0.44}], "agreement": {"margin": 0.05, "all methods": {"on_each_member's_sign": {"agree": 7, "disagree": 0}, "on_each_pair's_order": {"agree": 18, "disagree": 0, "too_close_to_tell": 3}}, "PBEsol against r²SCAN": {"on_each_member's_sign": {"agree": 7, "disagree": 0}, "on_each_pair's_order": {"agree": 18, "disagree": 0, "too_close_to_tell": 3}, "mean_difference": -0.0343, "mean_absolute_difference_as_percent_of_the_mean_size": 4.8, "mean_absolute_difference_in_changes_between_members_as_percent_of_their_mean_size": 7.2}, "RPBE against r²SCAN": {"on_each_member's_sign": {"agree": 7, "disagree": 0}, "on_each_pair's_order": {"agree": 18, "disagree": 0, "too_close_to_tell": 3}, "mean_difference": 0.157, "mean_absolute_difference_as_percent_of_the_mean_size": 13.0, "mean_absolute_difference_in_changes_between_members_as_percent_of_their_mean_size": 10.9}}}, {"quantity": "activation energy in the easiest direction less the perfect crystal's, in eV", "methods_and_checks": ["r²SCAN forms and saddles in the DFT code, from a learned potential's search, with the other methods as single points on those structures, scaled to their own lattices. They're at 0 K, with one defect in a small periodic cell. Each activation energy counts from the lowest state in its own cell, so a boundary that binds the mover can have a higher one than the crystal and still carry more. H, B, C, N and O were made to travel only as interstitials. This sort missed its lab check, of activation energies in metals. Differences between guests in one metal were off by 0.41 eV, or 148% of their measured size. Differences between metals' self-diffusion were off by 0.50 eV, or 54% of their measured size. Most guests' measurements are of the triple product, which includes segregation, and were compared with the route's top over the guest in the perfect crystal. The median of three of our higher-energy boundaries stood for a polycrystal. Each was taken in its easiest direction, though a real polycrystal needs the harder ones too."], "members": [{"member": "Cu (fcc)", "r²SCAN": -0.39, "PBEsol": -0.38, "RPBE": -0.41}, {"member": "Nb (bcc)", "r²SCAN": -0.08, "PBEsol": -0.14, "RPBE": -0.1}, {"member": "Mo (bcc)", "r²SCAN": 0.33, "PBEsol": 0.44, "RPBE": 0.35}, {"member": "Rh (fcc)", "r²SCAN": -0.83, "PBEsol": -0.9, "RPBE": -0.77}, {"member": "W (bcc)", "r²SCAN": 0.09, "PBEsol": 0.25, "RPBE": 0.15}, {"member": "Ir (fcc)", "r²SCAN": -0.77, "PBEsol": -1.11, "RPBE": -0.85}, {"member": "Au (fcc)", "r²SCAN": -0.31, "PBEsol": -0.25, "RPBE": -0.27}], "agreement": {"margin": 0.05, "all methods": {"on_each_member's_sign": {"agree": 7, "disagree": 0}, "on_each_pair's_order": {"agree": 20, "disagree": 1}}, "PBEsol against r²SCAN": {"on_each_member's_sign": {"agree": 7, "disagree": 0}, "on_each_pair's_order": {"agree": 20, "disagree": 1}, "mean_difference": -0.0186, "mean_absolute_difference_as_percent_of_the_mean_size": 28.9, "mean_absolute_difference_in_changes_between_members_as_percent_of_their_mean_size": 35.9}, "RPBE against r²SCAN": {"on_each_member's_sign": {"agree": 7, "disagree": 0}, "on_each_pair's_order": {"agree": 20, "disagree": 1}, "mean_difference": 0.00857, "mean_absolute_difference_as_percent_of_the_mean_size": 10.7, "mean_absolute_difference_in_changes_between_members_as_percent_of_their_mean_size": 11.6}}}, {"quantity": "activation energy of that mover's dilute flux in the easiest direction less the perfect crystal's, in eV (with the segregation energy counted)", "methods_and_checks": ["r²SCAN forms and saddles in the DFT code, from a learned potential's search, with the other methods as single points on those structures, scaled to their own lattices. They're at 0 K, with one defect in a small periodic cell. Each activation energy counts from the lowest state in its own cell, so a boundary that binds the mover can have a higher one than the crystal and still carry more. H, B, C, N and O were made to travel only as interstitials. This sort missed its lab check, of activation energies in metals. Differences between guests in one metal were off by 0.41 eV, or 148% of their measured size. Differences between metals' self-diffusion were off by 0.50 eV, or 54% of their measured size. Most guests' measurements are of the triple product, which includes segregation, and were compared with the route's top over the guest in the perfect crystal. The median of three of our higher-energy boundaries stood for a polycrystal. Each was taken in its easiest direction, though a real polycrystal needs the harder ones too."], "members": [{"member": "Cu (fcc)", "r²SCAN": -0.93, "PBEsol": -0.95, "RPBE": -0.78}, {"member": "Nb (bcc)", "r²SCAN": -0.22, "PBEsol": -0.37, "RPBE": -0.3}, {"member": "Mo (bcc)", "r²SCAN": -2.41, "PBEsol": -2.33, "RPBE": -2.14}, {"member": "Rh (fcc)", "r²SCAN": -1.38, "PBEsol": -1.46, "RPBE": -1.22}, {"member": "W (bcc)", "r²SCAN": -3.12, "PBEsol": -2.93, "RPBE": -2.74}, {"member": "Ir (fcc)", "r²SCAN": -2.6, "PBEsol": -2.85, "RPBE": -2.41}, {"member": "Au (fcc)", "r²SCAN": -0.84, "PBEsol": -0.96, "RPBE": -0.71}], "agreement": {"margin": 0.05, "all methods": {"on_each_member's_sign": {"agree": 7, "disagree": 0}, "on_each_pair's_order": {"agree": 20, "disagree": 0, "too_close_to_tell": 1}}, "PBEsol against r²SCAN": {"on_each_member's_sign": {"agree": 7, "disagree": 0}, "on_each_pair's_order": {"agree": 20, "disagree": 0, "too_close_to_tell": 1}, "mean_difference": -0.05, "mean_absolute_difference_as_percent_of_the_mean_size": 7.7, "mean_absolute_difference_in_changes_between_members_as_percent_of_their_mean_size": 13.7}, "RPBE against r²SCAN": {"on_each_member's_sign": {"agree": 7, "disagree": 0}, "on_each_pair's_order": {"agree": 21, "disagree": 0}, "mean_difference": 0.171, "mean_absolute_difference_as_percent_of_the_mean_size": 11.8, "mean_absolute_difference_in_changes_between_members_as_percent_of_their_mean_size": 12.4}}}]}